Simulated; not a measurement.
{"formula": "Cs2HgPo", "space_group": "Fm-3m", "property": "band gap", "method": {"name": "HSE06, without phonons or spin–orbit coupling, but for the values that name the coupling", "program": "dft", "known_error": "We have no test against measurement on compounds of Po or At, and in our tests on 56 of Tl, Pb or Bi, HSE06 without spin–orbit coupling missed the measured gap by 0.5 eV on average, and was usually too wide."}, "notes": ["HSE06's band edges were sought on its k-mesh, at points where the ground state's bands lie at or near their edges, and where its own levels pointed to a narrower gap. So a place that symmetry doesn't fix is usually taken from those bands, and is only rough.", "The change that spin–orbit coupling makes to the gap is from HSE06 made self-consistent with it.", "In our tests on 16 gaps under 4 eV, HSE06 with the coupling was 0.2 eV narrower than measured on average, and it can be 1 eV narrower in an ionic crystal.", "Coordinates of k are in the reciprocal axes of the conventional cell.", "The remaining notes are on the crystal's structure and ground state.", "Nearly all the compounds of Po from which the hull is built are copies of like elements' compounds, so a missing competing phase is likelier than usual."], "values": {"band_gap_eV": 2.21, "gap_type": "indirect", "valence_top_at": "L", "conduction_bottom_at": "near k = (0.48, 0, 0)", "least_direct_gap_eV": 2.47, "least_direct_gap_at": "near k = (0.48, 0, 0)", "band_gap_with_spin_orbit_eV": 1.67, "least_direct_gap_with_spin_orbit_eV": 1.86}, "structure": {"cell": {"a": 8.985}, "sites": [["Cs", "8c", 0.25, 0.25, 0.25], ["Hg", "4a", 0, 0, 0], ["Po", "4b", 0.5, 0.5, 0.5]], "relaxed_in": "r²SCAN+rVV10", "starting_structure": "a guess, made by putting other elements into another crystal's structure, with its cell estimated from like compounds, by learned potentials and a fit to DFT's volumes"}, "ground_state": {"method": "r²SCAN+rVV10", "program": "dft", "energy_above_hull_meV_per_atom": 4, "band_gap_eV": 1.9, "band_gap_with_spin_orbit_eV": 1.39, "magnetic_order": "none"}, "run_times": {"this_property": ["HSE06 single point with band energies, 2 runs (4 atoms): 9 s (3×3×3 k-mesh, bands at 3 k-points) and 11 s (4×4×4 k-mesh, bands at 2 k-points) on 16 vCPUs (Intel Xeon).", "HSE06+SOC single point with band energies (4 atoms, 3×3×3 k-mesh, bands at 3 k-points): 72 s on 16 vCPUs (Intel Xeon).", "Together these used 25 vCPU-minutes."]}}